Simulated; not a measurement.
{"material": "P-6m2 ZrTe(11-20) on Fm-3m CeO₂(111)", "family": "metals on semiconductors and insulators", "design": {"substrate": "CeO2", "film": "ZrTe", "fit": 1}, "method": "One abrupt interface between two stoichiometric slabs in vacuum, at 0 K, with the film strained to the substrate. Indices are on the axes of each space group's standard setting. Each crystal was relaxed beforehand in r²SCAN+rVV10 in VASP. The learned potential PET-MAD ranked its faces and endings, and with D3 chose the arrangement, and but for magnetic metals and some other magnets set the film's thinning and inner displacements and each slab's far face, which DFT holds as they are. r²SCAN+rVV10 in our DFT code (PAW, 480 eV, dipole correction) relaxed up to 6 Å on each side of the interface, and the same atoms of each slab alone, for up to three pairs of endings. The values are those of the pair with the highest work of separation less the cost of its two cuts, which is the potential's less what the bare slabs gain in DFT. Band edges are those of the unstrained bulk crystals in HSE06, plus any spin–orbit shift from r²SCAN in VASP, lined up by the atoms' potentials in each slab's middle, and followed to the interface along any field there.", "check_against_measurements": {"summary": "The barriers were compared with published measurements on 249 pairs, whatever face was measured and with a pair's two barriers related by its measured gap, and were 0.45 eV off for electrons and 0.53 for holes (root mean square), with the largest misses on wide gaps. Their differences between two substrates under one metal beat predicting none, though for electrons only narrowly without the gaps of over 5 eV, but those between two metals on one substrate didn't: they were 0.44 eV off against 0.38, though 70% of those measured at 0.2 eV or more had the right sign. The works were compared with those of 62 pairs, mostly from liquid drops on ceramics or glass and then raised by 28% (the median by which the solid metals' calculated surface energies exceed their liquids' measured surface tensions), and were 0.76 J/m² too high on average, most of all on nitrides, SiC and diamond, and their differences were worse than predicting none (1.04 against 0.54 J/m²). The dipole is unchecked. Where two metals' barriers were calculated to differ by 0.65 eV or more, the measured difference was typically a third of that, so a ranking of metals is the calculation's, and may not hold in real contacts. The 25 electron barriers that were calculated at 0.6 eV or less, with 1.5 eV or more for holes, were 0.5 eV too low on average. About a fifth of the library was added after this comparison: most of its magnets, ordered alloys and semimetals, every crystal of over 24 atoms, and those with Pr, Nd or a noble gas. Eleven electron barriers with those metals, seven of them Cr's, were then 0.77 eV off, or 0.43 without Cr on BN, which was 2.2 eV too low. Three more were stopped unfinished.", "properties": {"electron barrier": {"bar": "missed, with an error in a change of substrate of 0.63 eV, against a bar of 0.40 and 1.31 for predicting no change", "least_change_taken_as_resolved": "0.65 eV"}, "hole barrier": {"bar": "missed, with an error in a change of substrate of 0.80 eV, against a bar of 0.40 and 1.71 for predicting no change", "least_change_taken_as_resolved": "0.8 eV"}}, "failed": {"a barrier's change between two metals on one substrate": "an error of 0.44 eV, against a bar of 0.40 and 0.38 for predicting no change", "work of separation": "an error in a change of 1.04 J/m², against a bar of 0.45 and 0.54 for predicting no change"}}, "known_limit": "Against measurements of liquid metals on crystals with a gap, this method's works of separation did worse than predicting no change. They are those of ideal, clean faces, and can be many times the measured ones, above all on diamond, SiC and nitrides.", "warnings": ["Nothing tests how far the two crystals would react in time, or whether this interface could be grown. Other faces, endings or oxygen contents can give very different values."], "caution": "Some of these results are doubtful; see the notes after them.", "substrate": {"formula": "CeO2", "space_group": "Fm-3m", "lattice_lengths_A": [5.422, 5.422, 5.422], "face": "(111)", "cells_in_the_ending": 1, "outer_planes_before_relaxing": "O, Ce at 0.8 Å, O at 1.6 Å", "on_the_relaxed_bare_face": "each element's outermost atom lies at a depth of 0.0 Å for O and 0.8 Å for Ce", "hse06_gap_eV": 3.48, "r2scan_rvv10_gap_without_spin_orbit_coupling_eV": 2.23, "spin_orbit_coupling_included": true, "bare_ionisation_energy_eV": 7.22, "bare_electron_affinity_eV": 3.74}, "film": {"formula": "ZrTe", "space_group": "P-6m2", "lattice_lengths_A": [3.785, 3.785, 3.873], "face": "(11-20)", "cells_in_the_ending": 1, "outer_planes_before_relaxing": "ZrTe, ZrTe at 1.9 Å", "on_the_relaxed_bare_face": "each element's outermost atom lies at a depth of 0.0 Å for Te and 0.9 Å for Zr", "note": "The lattice lengths are the unstrained crystal's, and the bare levels the strained film's.", "bare_work_function_eV": 3.66}, "fit": "1 cell of ZrTe(11-20) on 2 of CeO₂(111), with [0001] along [10-1], in 25.5 Å² and 50 atoms; the film is strained by +1.3% and −1.0% in the plane and +0.1% along its normal", "values": {"electron_barrier_eV": 0.7, "hole_barrier_eV": 2.77, "work_of_separation_J_per_m2": 2.2, "shortest_distance_across_A": 2.06, "interface_dipole_eV": -0.78}, "standard_errors": {"electron_barrier_eV": 0.2, "hole_barrier_eV": 0.2, "interface_dipole_eV": 0.2}, "definitions": {"electron_barrier_eV": "The substrate's conduction edge less the Fermi level.", "hole_barrier_eV": "The Fermi level less the substrate's valence edge.", "work_of_separation_J_per_m2": "The energy to part the interface into two relaxed slabs, with the film still strained.", "shortest_distance_across_A": "The shortest distance between an atom of the substrate and one of the film.", "interface_dipole_eV": "How far joining raises the film's levels against the substrate's, from where a common vacuum level puts them.", "standard_errors": "Rough allowances for tied endings, a field in a slab, charge in r²SCAN's bands or a semimetal's gap on the k-mesh. They aren't statistical, and leave out the method's own error."}, "search": ["the learned potential PET-MAD, with D3's dispersion, relaxed 32 placings, and has a work of separation of 2.56 J/m² for this one", "CeO₂ ends, before relaxing and in one cell of its face, in O, Ce at 0.8 Å, O at 1.6 Å", "ZrTe ends, before relaxing and in one cell of its face, in ZrTe, ZrTe at 1.9 Å"], "other_endings": [], "bonding": "shortest distance across 2.06 Å (Zr–O, the film's atom first); contacts within 1.17 times their covalent radii and 0.7 Å of both atoms' shortest: Zr–O 11.8 per nm² at 2.06–2.14 Å, Te–Ce 7.9 per nm² at 3.56 Å", "structure": {"cell_A": [[3.834, 0.0, 0.0], [0.0, 6.641, 0.0], [0.0, 0.0, 44.8]], "symbols": "O Ce O O Ce O O Ce O O Ce O O Ce O O Ce O O Ce O O Ce O O Ce O O Ce O O Ce O O Ce O Zr Te Zr Te Zr Te Zr Te Zr Te Zr Te Zr Te", "substrate_atoms": 36, "positions_from_the_learned_potential_A": [[0.0, 0.0, 6.71], [1.92, 1.11, 7.47], [0.0, 2.21, 8.26], [1.92, 1.11, 9.78], [3.83, 2.22, 10.58], [0.0, 6.64, 11.36], [0.0, 2.21, 12.92], [0.0, 0.0, 13.7], [1.92, 1.11, 14.48], [0.0, 0.0, 16.05], [1.92, 1.11, 16.83], [0.0, 2.21, 17.61], [1.92, 1.1, 19.24], [3.83, 2.22, 19.91], [0.0, 6.63, 20.88], [3.83, 2.32, 22.47], [3.83, 0.1, 23.1], [1.92, 1.15, 24.07], [1.92, 3.32, 6.71], [0.0, 4.43, 7.47], [1.92, 5.54, 8.26], [0.0, 4.43, 9.78], [1.92, 5.54, 10.58], [1.92, 3.32, 11.36], [1.92, 5.53, 12.92], [1.92, 3.32, 13.7], [0.0, 4.43, 14.48], [1.92, 3.32, 16.05], [0.0, 4.43, 16.83], [1.92, 5.53, 17.61], [3.83, 4.43, 19.23], [1.92, 5.53, 19.92], [1.91, 3.32, 20.84], [1.92, 5.41, 22.74], [1.91, 3.26, 23.08], [0.0, 6.48, 25.34], [1.91, 1.14, 37.18], [3.83, 3.1, 38.09], [1.92, 3.87, 35.87], [3.83, 6.12, 35.83], [1.92, 0.62, 33.92], [3.83, 2.81, 33.94], [1.92, 3.88, 32.04], [0.0, 6.08, 32.04], [1.92, 0.6, 30.2], [3.83, 2.8, 30.12], [1.92, 3.94, 28.23], [3.83, 6.16, 28.28], [1.92, 0.56, 26.03], [0.0, 3.06, 26.16]], "relaxed_positions_A": [[0.0, 0.0, 6.71], [1.92, 1.11, 7.47], [0.0, 2.21, 8.26], [1.92, 1.11, 9.78], [3.83, 2.22, 10.58], [0.0, 6.64, 11.36], [0.0, 2.21, 12.92], [0.0, 0.0, 13.7], [1.92, 1.11, 14.48], [0.0, 0.0, 16.05], [1.92, 1.11, 16.83], [0.0, 2.21, 17.61], [1.92, 1.09, 19.22], [3.83, 2.21, 19.93], [-0.0, 6.62, 20.87], [3.83, 2.29, 22.45], [3.83, 0.07, 23.11], [1.92, 1.13, 24.03], [1.92, 3.32, 6.71], [0.0, 4.43, 7.47], [1.92, 5.54, 8.26], [0.0, 4.43, 9.78], [1.92, 5.54, 10.58], [1.92, 3.32, 11.36], [1.92, 5.53, 12.92], [1.92, 3.32, 13.7], [0.0, 4.43, 14.48], [1.92, 3.32, 16.05], [0.0, 4.43, 16.83], [1.92, 5.53, 17.61], [3.83, 4.43, 19.22], [1.92, 5.52, 19.94], [1.92, 3.31, 20.83], [1.92, 5.4, 22.69], [1.92, 3.24, 23.07], [-0.0, 6.57, 25.37], [1.91, 1.22, 37.18], [3.83, 3.18, 38.09], [1.92, 3.95, 35.86], [3.83, 6.2, 35.83], [1.92, 0.7, 33.92], [3.83, 2.89, 33.94], [1.92, 3.96, 32.04], [0.0, 6.17, 32.04], [1.92, 0.68, 30.19], [3.83, 2.88, 30.09], [1.92, 4.01, 28.16], [3.83, 6.24, 28.28], [1.92, 0.63, 26.03], [-0.0, 3.18, 26.07]], "largest_force_eV_per_A": 0.022}, "notes_on_the_results": {"warnings": ["The Fermi level has reached r²SCAN's own conduction band, whose carriers hold it back, so the barriers are less sure. The edges are read just behind the relaxed atoms.", "The joined cell has rearranged, moving an atom of O in CeO₂ by 2.6 Å, and another search could end elsewhere.", "The crystals have begun to react or mix, and the values include that. These atoms have lost at least half of their shortest bonds to their own crystal, and are bonded to the other: 1 O of CeO₂ (from Ce to Zr)."]}, "run_times": ["structure search with the learned potential PET-MAD and D3 (50 atoms): 147 s on 16 vCPUs (AMD EPYC).", "r²SCAN+rVV10 potentials and edges of a bulk crystal in our DFT code (3 atoms): 14 s on 16 vCPUs (AMD EPYC).", "HSE06 band edges of a bulk crystal in our DFT code (3 atoms): 74 s on 16 vCPUs (AMD EPYC).", "r²SCAN+rVV10 relaxation of a slab in our DFT code, 2 runs (36 to 50 atoms): 107 to 1,043 s each on 16 vCPUs (AMD EPYC, Intel Xeon).", "r²SCAN+rVV10 single point of a slab in our DFT code, 2 runs (36 to 50 atoms): 110 to 938 s each on 16 vCPUs (AMD EPYC, Intel Xeon).", "r²SCAN+rVV10 relaxation of a slab in our DFT code (14 atoms): 31 s on 16 vCPUs (Intel Xeon).", "r²SCAN+rVV10 single point of a slab in our DFT code (14 atoms): 24 s on 16 vCPUs (Intel Xeon)."]}